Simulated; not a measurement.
{"property": "energy of slip along a plane", "host": "AlSb", "host_structure": "zinc-blende", "slip": "slip by 1/2[1 -1 0] on (1 1 1), in the shuffle set", "condition": "+2% of biaxial strain", "series": ["The slip by 1/2[1 -1 0] on (1 1 1), in the shuffle set in zinc-blende AlSb, by biaxial strain"], "definition": "It's the generalised stacking-fault energy: the excess over the perfect crystal, for each unit of area, as the crystal above a plane slips on that below. Its highest value is the unstable fault energy, and isn't a dislocation's Peierls barrier. On the straight path the atoms and the cell relax only along the normal. Its second half mirrors its first. On the free path they also relax sideways, at right angles to the vector. No atom relaxes along the vector, and the plane keeps its smallest cell, so a lower route may exist. The strain lies in the fault's plane, and the crystal is free along the normal.", "method": "r²SCAN, with plane waves and PAW, in a leaning periodic cell of 12 atoms with no vacuum, and one slip plane in its 21 Å. The learned potential PET-MAD mapped 165 shifts, up to 1.5 Å to either side of the straight path, in the unstrained neutral crystal. Its lowest route gave the free path's starts. The plane waves faded out smoothly about a cutoff of 300 eV, with Gaussian smearing of 0.05 eV, and energies are taken to zero width. It was relaxed on 6×6×1 (generalised) k-points, and its energy is on 10×10×1 (generalised). The DFT code's search for lower electronic states ran on each final structure, and included magnetic ones. HSE06, PBEsol and LDA repeated the highest points as single points on r²SCAN's structures, at 300, 300 and 300 eV. The structures were scaled by 0.997 for PBEsol and 0.989 for LDA, which brings the pure host to that functional's own volume. HSE06 took the coarser mesh, and its energies add r²SCAN's change from that to the finer one. There is no spin–orbit coupling, and no vibration or temperature. Neighbours are listed out to 3.26 Å, or to 1.22 times the nearest one's distance if that is more.", "known_errors": "The energy of slip hasn't been checked against measurements. Cells half as long again moved six curves' tops by 0.3% on average. A search on a wider grid, with about four times the points, found no lower unbroken path for any of 20 curves drawn at random. The effect of strain or of carriers hasn't been checked against measurements.", "geometry_r2SCAN": {"vector_in_the_printed_cells_ang": [2.228, -3.859, 0.0], "its_length_ang": 4.456, "gap_between_the_atomic_planes_ang": 2.678}, "straight_path": {"highest_energy_mJ_per_m2": {"r2SCAN": 1053, "HSE06": 1065, "PBEsol": 868, "LDA": 899}, "agreement": "The methods agree on the sign. They span 197, or 20% of their mean size.", "its_share_of_the_vector": 0.5, "steepest_slope_r2SCAN_GPa": 8.05, "curve_r2SCAN": {"share_of_the_vector": [0.062, 0.125, 0.188, 0.25, 0.312, 0.375, 0.438, 0.5], "energy_mJ_per_m2": [23.2, 92.9, 210, 375, 580, 801, 982, 1053], "restoring_stress_GPa": [1.66, 3.36, 5.07, 6.7, 7.88, 7.67, 4.89, 0.0], "expansion_along_the_normal_ang": [0.0, -0.01, -0.02, -0.03, -0.04, -0.03, -0.01, 0.0], "gap_on_the_mesh_eV": [1.52, 1.48, 1.42, 1.23, 0.99, 0.71, 0.51, 0.4], "shortest_distance_across_the_plane_ang": ["Al–Sb 2.68", "Al–Sb 2.70", "Al–Sb 2.73", "Al–Sb 2.78", "Al–Sb 2.86", "Al–Sb 2.97", "Al–Sb 3.13", "Al–Sb 3.31"]}, "at_the_highest_point_r2SCAN": {"on_the_coarser_mesh_mJ_per_m2": 1053, "nearest_inequivalent_atoms": [{"element": "Al", "height_ang": -4.89, "neighbours_ang": "1 Sb at 2.698, 3 Sb at 2.710", "bader_charge_e": 1.76}, {"element": "Sb", "height_ang": -2.2, "neighbours_ang": "1 Al at 2.698, 3 Al at 2.750", "bader_charge_e": -1.64}, {"element": "Al", "height_ang": -1.22, "neighbours_ang": "3 Sb at 2.750, 2 Sb at 3.311", "bader_charge_e": 1.5}, {"element": "Sb", "height_ang": 1.22, "neighbours_ang": "3 Al at 2.739, 2 Al at 3.311", "bader_charge_e": -1.57}, {"element": "Al", "height_ang": 2.16, "neighbours_ang": "1 Sb at 2.684, 3 Sb at 2.739", "bader_charge_e": 1.71}, {"element": "Sb", "height_ang": 4.85, "neighbours_ang": "1 Al at 2.684, 3 Al at 2.709", "bader_charge_e": -1.77}], "cell_ang": [[4.456, 0.0, 0.0], [2.228, 3.859, 0.0], [-1.114, 1.929, 21.191]], "atoms_ang": ["Sb 2.228 1.286 1.336", "Al 4.456 2.573 2.185", "Sb 4.456 2.573 4.868", "Al 2.228 3.859 5.719", "Sb 2.228 3.859 8.417", "Al 2.228 1.286 9.389", "Sb 1.114 3.216 11.838", "Al 3.342 4.502 12.779", "Sb 3.342 4.502 15.462", "Al 3.342 1.929 16.310", "Sb 3.342 1.929 18.994", "Al 1.114 3.216 19.845"]}}, "free_path": {"highest_energy_mJ_per_m2": {"r2SCAN": 974, "HSE06": 986, "PBEsol": 786, "LDA": 814}, "agreement": "The methods agree on the sign. They span 200, or 22% of their mean size.", "its_share_of_the_vector": 0.5, "curve_r2SCAN": {"share_of_the_vector": [0.062, 0.125, 0.188, 0.25, 0.312, 0.375, 0.438, 0.5, 0.562, 0.625, 0.688, 0.75, 0.812, 0.875, 0.938], "energy_mJ_per_m2": [23.1, 92.4, 207, 366, 558, 758, 914, 974, 914, 758, 558, 366, 207, 92.4, 23.1], "restoring_stress_GPa": [1.66, 3.31, 4.93, 6.39, 7.29, 6.8, 4.11, 0.0, -4.11, -6.8, -7.28, -6.37, -4.93, -3.31, -1.66], "expansion_along_the_normal_ang": [0.0, -0.01, -0.03, -0.04, -0.06, -0.08, -0.09, -0.09, -0.09, -0.08, -0.06, -0.05, -0.03, -0.01, 0.0], "move_to_the_side_ang": [-0.02, -0.06, -0.12, -0.17, -0.27, -0.41, -0.54, -0.58, -0.54, -0.41, -0.3, -0.17, -0.12, -0.06, -0.02], "gap_on_the_mesh_eV": [1.52, 1.48, 1.41, 1.2, 0.93, 0.65, 0.5, 0.39, 0.5, 0.65, 0.93, 1.2, 1.41, 1.48, 1.52], "shortest_distance_across_the_plane_ang": ["Al–Sb 2.68", "Al–Sb 2.70", "Al–Sb 2.73", "Al–Sb 2.78", "Al–Sb 2.85", "Al–Sb 2.95", "Al–Sb 3.09", "Al–Sb 3.27", "Al–Sb 3.09", "Al–Sb 2.95", "Al–Sb 2.85", "Al–Sb 2.77", "Al–Sb 2.73", "Al–Sb 2.70", "Al–Sb 2.68"]}, "at_the_highest_point_r2SCAN": {"on_the_coarser_mesh_mJ_per_m2": 975, "nearest_inequivalent_atoms": [{"element": "Al", "height_ang": -4.82, "neighbours_ang": "1 Sb at 2.695, 2 Sb at 2.708, 1 Sb at 2.716", "bader_charge_e": 1.76}, {"element": "Sb", "height_ang": -2.14, "neighbours_ang": "1 Al at 2.684, 1 Al at 2.695, 2 Al at 2.776", "bader_charge_e": -1.65}, {"element": "Al", "height_ang": -1.18, "neighbours_ang": "1 Sb at 2.684, 2 Sb at 2.776, 2 Sb at 3.266", "bader_charge_e": 1.52}, {"element": "Sb", "height_ang": 1.18, "neighbours_ang": "1 Al at 2.711, 2 Al at 2.766, 2 Al at 3.266", "bader_charge_e": -1.57}, {"element": "Al", "height_ang": 2.15, "neighbours_ang": "1 Sb at 2.679, 1 Sb at 2.711, 2 Sb at 2.766", "bader_charge_e": 1.71}, {"element": "Sb", "height_ang": 4.83, "neighbours_ang": "1 Al at 2.679, 3 Al at 2.709", "bader_charge_e": -1.78}], "cell_ang": [[4.456, 0.0, 0.0], [2.228, 3.859, 0.0], [-1.613, 1.641, 21.102]], "atoms_ang": ["Sb 2.378 1.373 1.380", "Al 4.606 2.659 2.232", "Sb 4.631 2.673 4.913", "Al 2.407 3.962 5.767", "Sb 2.197 3.841 8.451", "Al 2.141 1.236 9.408", "Sb 0.744 3.002 11.775", "Al 2.938 4.269 12.740", "Sb 2.996 4.302 15.418", "Al 2.995 1.729 16.267", "Sb 2.998 1.731 18.949", "Al 0.770 3.017 19.802"]}}, "perfect_crystal_r2SCAN": {"space_group": "F-43m (216)", "unstrained_cell_to_which_the_indices_refer": {"a_ang": 6.178, "b_ang": 6.178, "c_ang": 6.178, "alpha": 90.0, "beta": 90.0, "gamma": 90.0}, "bulk_modulus_at_fixed_shape_and_sites_GPa": 56, "unstrained_gap_eV": 1.5, "stress_xx_yy_zz_GPa_tension_positive": [2.3, 2.3, 0.0], "atoms": [{"element": "Sb", "neighbours_ang": "1 Al at 2.678, 3 Al at 2.710", "bader_charge_e": -1.79}, {"element": "Al", "neighbours_ang": "1 Sb at 2.678, 3 Sb at 2.710", "bader_charge_e": 1.79}]}, "run_times": ["r²SCAN relaxation of the perfect crystal, in the DFT code (2 atoms): 8 s on 8 vCPUs (AMD EPYC).", "a search of paths of slip on the learned potential PET-MAD (8 atoms): 22 s on 16 vCPUs (AMD EPYC).", "r²SCAN single points of the perfect crystal, in the DFT code (12 atoms): 60 s on 8 vCPUs (Intel Xeon).", "r²SCAN relaxations and single points along a slip, in the DFT code, 3 runs (12 atoms): 48 to 522 s each on 16 vCPUs (AMD EPYC 9755, Intel Xeon 6975P-C).", "HSE06 single points on r²SCAN's structures, in the DFT code (12 atoms): 66 s on 16 vCPUs (AMD EPYC).", "PBEsol search for the perfect crystal's volume, in the DFT code (2 atoms): 4 s on 8 vCPUs (AMD EPYC).", "PBEsol single points on r²SCAN's structures, in the DFT code (12 atoms): 44 s on 16 vCPUs (AMD EPYC 9755).", "LDA search for the perfect crystal's volume, in the DFT code (2 atoms): 4 s on 8 vCPUs (AMD EPYC).", "LDA single points on r²SCAN's structures, in the DFT code (12 atoms): 53 s on 16 vCPUs (Intel Xeon 6975P-C)."]}